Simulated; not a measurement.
{"material": "Al2Lu", "structure_type": "C15", "space_group": "Fd-3m (227)", "method": "Plane-wave PAW DFT, on a perfect, fully ordered crystal. r²SCAN, PBEsol and RPBE each relaxed it at 0 K within its space group, and searched its primitive cell for a lower electronic or magnetic state. Each keeps its own lattice. The main method is r²SCAN, whose lattice and moments any further method takes, with no such search. Spin–orbit coupling is left out unless it's named. The values are thermal means at 295 K over the interpolated bands' Fermi surface, of both spins. ρλ is the resistivity times the mean free path if every state has the same path, and at equal specularity and reflection a lower one usually means that walls and grain boundaries cost less. Its mean is that of the mean conductivity. The ballistic conductance is per area of the named plane. Sheets are counted in the double-zone scheme where the space group sticks bands together. A separate HSE06 run did search for a lower state, and the doubts give its result. These values have no lab check of their own.", "conventional_cell_by_method": {"r²SCAN": {"a_A": 7.7037}, "PBEsol": {"a_A": 7.6715}, "RPBE": {"a_A": 7.8137}}, "primitive_cell_in_r²SCAN": {"vectors_A": [[0.0, 3.8518, 3.8518], [3.8518, 0.0, 3.8518], [3.8518, 3.8518, 0.0]], "fractional_sites": [["Lu", 0.0, 0.0, 0.0], ["Lu", 0.25, 0.25, 0.25], ["Al", 0.625, 0.625, 0.625], ["Al", 0.625, 0.125, 0.625], ["Al", 0.625, 0.625, 0.125], ["Al", 0.125, 0.625, 0.625]]}, "by_method": {"r²SCAN": {"rho_lambda_1e-16_ohm_m2": 14.1, "ballistic_conductance_1e15_S_m2": {"(001)": 0.519, "(110)": 0.533, "(111)": 0.539, "mean over all planes": 0.532}, "area_of_both_spins_per_A2": 21.7, "mean_speed_1e5_m_s": 5.44, "states_per_eV_and_atom": 0.56}, "PBEsol": {"rho_lambda_1e-16_ohm_m2": 13.9, "ballistic_conductance_1e15_S_m2": {"(001)": 0.525, "(110)": 0.542, "(111)": 0.55, "mean over all planes": 0.539}, "area_of_both_spins_per_A2": 22.0, "mean_speed_1e5_m_s": 4.96, "states_per_eV_and_atom": 0.642}, "RPBE": {"rho_lambda_1e-16_ohm_m2": 14.0, "ballistic_conductance_1e15_S_m2": {"(001)": 0.524, "(110)": 0.539, "(111)": 0.545, "mean over all planes": 0.537}, "area_of_both_spins_per_A2": 21.9, "mean_speed_1e5_m_s": 5.16, "states_per_eV_and_atom": 0.627}, "r²SCAN with spin–orbit coupling": {"rho_lambda_1e-16_ohm_m2": 14.3, "ballistic_conductance_1e15_S_m2": {"(001)": 0.51, "(110)": 0.527, "(111)": 0.534, "mean over all planes": 0.525}, "area_of_both_spins_per_A2": 21.4, "mean_speed_1e5_m_s": 5.42, "states_per_eV_and_atom": 0.559}, "LAK": {"rho_lambda_1e-16_ohm_m2": 14.0, "ballistic_conductance_1e15_S_m2": {"(001)": 0.522, "(110)": 0.536, "(111)": 0.541, "mean over all planes": 0.535}, "area_of_both_spins_per_A2": 21.8, "mean_speed_1e5_m_s": 5.7, "states_per_eV_and_atom": 0.532}, "TASK": {"rho_lambda_1e-16_ohm_m2": 14.3, "ballistic_conductance_1e15_S_m2": {"(001)": 0.511, "(110)": 0.525, "(111)": 0.529, "mean over all planes": 0.524}, "area_of_both_spins_per_A2": 21.4, "mean_speed_1e5_m_s": 6.02, "states_per_eV_and_atom": 0.488}, "HSE06": {"rho_lambda_1e-16_ohm_m2": 14.4, "ballistic_conductance_1e15_S_m2": {"(001)": 0.506, "(110)": 0.521, "(111)": 0.524, "mean over all planes": 0.519}, "area_of_both_spins_per_A2": 21.2, "mean_speed_1e5_m_s": 6.32, "states_per_eV_and_atom": 0.454}}, "mean_rho_lambda": {"range_across_methods_as_percent_of_their_mean": 3.8, "over_copper's_in_the_same_functional": {"r²SCAN": 2.15, "PBEsol": 2.13, "RPBE": 2.02, "r²SCAN with spin–orbit coupling": 2.17, "LAK": 2.13, "TASK": 2.18, "HSE06": 2.19}}, "sheets_in_r²SCAN_at_0_K_with_at_least_1_percent_of_the_area": [{"copies": 1, "form": "open", "percent_of_the_area": 50.0, "mean_speed_1e5_m_s": 4.26}, {"copies": 1, "form": "open", "percent_of_the_area": 37.0, "mean_speed_1e5_m_s": 5.85}, {"copies": 3, "form": "closed, around holes", "percent_of_the_area": 10.0, "mean_speed_1e5_m_s": 9.07}, {"copies": 3, "form": "closed, around holes", "percent_of_the_area": 2.3, "mean_speed_1e5_m_s": 8.05}], "percent_of_the_projected_states_within_0.1_eV_of_the_Fermi_level_in_r²SCAN": {"Lu s": 4, "Lu p": 2, "Lu d": 56, "Al s": 3, "Al p": 34, "Al d": 1}, "notes_on_the_results": {"doubts": ["In HSE06 the program warned of a possible lower state, with a gap or unpaired spins, though true metals can get that warning too. A search of the primitive cell found none."]}, "run_times": ["r²SCAN relaxation of the crystal, with a search for lower electronic states, in the DFT code (6 atoms): 37 s on 16 vCPUs (AMD EPYC).", "PBEsol relaxation of the crystal, with a search for lower electronic states, in the DFT code (6 atoms): 24 s on 32 vCPUs (AMD EPYC).", "RPBE relaxation of the crystal, with a search for lower electronic states, in the DFT code (6 atoms): 30 s on 32 vCPUs (AMD EPYC).", "r²SCAN Fermi surface, in the DFT code (6 atoms): 18 s on 16 vCPUs (AMD EPYC).", "PBEsol Fermi surface, in the DFT code (6 atoms): 10 s on 16 vCPUs (AMD EPYC).", "RPBE Fermi surface, in the DFT code (6 atoms): 13 s on 16 vCPUs (AMD EPYC).", "r²SCAN with spin–orbit coupling Fermi surface, in the DFT code (6 atoms): 27 s on 16 vCPUs (AMD EPYC).", "LAK Fermi surface, in the DFT code (6 atoms): 17 s on 16 vCPUs (AMD EPYC).", "TASK Fermi surface, in the DFT code (6 atoms): 12 s on 16 vCPUs (AMD EPYC).", "HSE06 Fermi surface, in the DFT code (6 atoms): 29 s on 16 vCPUs (AMD EPYC).", "HSE06 Fermi surface after a search for lower electronic states, in the DFT code (6 atoms): 128 s on 16 vCPUs (AMD EPYC)."]}